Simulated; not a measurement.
{"formula": "CH4FrN3", "space_group": "Pnma", "property": "Bader charges", "method": {"name": "r²SCAN+rVV10, with Bader's analysis of the density", "program": "our DFT code", "known_error": "In our tests on over 100 crystals, our DFT code's and VASP's mean charges of an element differed by 0.01 e in the median, and by about 0.3 e at most, in perchlorates, where our DFT code's match a calculation with all the electrons."}, "notes": ["Sites are numbered by element in the order of the structure's list, and are given only where an element's atoms differ by 0.05 e or more.", "A Bader charge is not an oxidation state: in a salt it's usually smaller, and in an alloy it also counts how the atoms share the space.", "Our own script averages the atoms' charges, and gives any maximum of the density on a bond between two like atoms of a non-metal or metalloid to those atoms.", "The values leave out spin–orbit coupling.", "The remaining notes are on the crystal's structure and ground state.", "Nearly all the compounds of Fr from which the hull is built are copies of like elements' compounds, so a missing competing phase is likelier than usual.", "The gap in r²SCAN+rVV10 is typically 20 to 30% too narrow, by our tests."], "structure": {"cell": {"a": 7.154, "b": 7.262, "c": 7.911}, "sites": [["Fr", "4c", 0.0133, 0.25, 0.0829], ["C", "4c", 0.114, 0.25, 0.6319], ["N", "4c", 0.4725, 0.25, 0.9864], ["N", "8d", 0.1735, 0.0835, 0.6814], ["H", "8d", 0.0641, 0.6294, 0.5443], ["H", "8d", 0.2225, 0.6025, 0.268]], "relaxed_in": "r²SCAN+rVV10", "starting_structure": "a guess, made by putting other elements into another crystal's structure, with its cell estimated from like compounds, by learned potentials and a fit to DFT's volumes"}, "values": {"mean_charges_e": {"Fr": 0.86, "C": 1.58, "N": -1.35, "H": 0.4}, "charges_of_unlike_sites_e": {"H1": 0.46, "H2": 0.34}, "mean_basin_volumes_Å3": {"Fr": 37.0, "C": 4.6, "N": 16.0, "H": 3.3}}, "ground_state": {"method": "r²SCAN+rVV10", "program": "our DFT code", "energy_above_hull_meV_per_atom": 0, "magnetic_order": "none"}, "run_times": {"this_property": ["Our DFT code, r²SCAN+rVV10 single point with Bader charges (36 atoms, 96 k-points): 30 s on 16 vCPUs (Intel Xeon)."]}}